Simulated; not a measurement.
{"series": "Thermal ALD on β-Mo₂N(001) from Mo(C6H6)2", "what_changes": "the co-reactant", "about": "These values are gathered from the members' own records, and the series may have further members that aren't given here. A pair of members is compared in the methods that have both. The methods disagree on it if two put it in opposite orders, each by more than any stated margin, and it's otherwise too close to tell if one is within that margin. Signs are counted likewise. A percentage is null where the mean size is within the margin. Agreement between methods doesn't show that they're right.", "quantities": [{"quantity": "the width of the film's window of self-limited growth up to 400 °C, in K (25 for each temperature in it)", "methods_and_checks": ["Our own mean-field simulations of thermal ALD on one face of the film, every 25 °C from 50 to 650 °C, with rate constants from plane-wave DFT: rev-vdW-DF2's structures and vibrations, and each functional's single points. Doses are 10 Pa of the precursor for 2 s and 100 Pa of each co-reactant for 10 s. optB88-vdW is close kin to rev-vdW-DF2, and RPBE has no dispersion, which can give a molecule a false barrier to landing. The model has only the film's own surface and buries free carbon only where a quantity says so, so it can miss the decomposition that ends a real window. It assumes that by-products never return, so that an uphill cycle can run, that a dose of Si or B limits itself, and that just one layer of a compound film can react in a cycle, and mixes freely. It also assumes that H and a co-reactant's own species don't crowd the precursor's, though in DFT's layers they do. Many windows rest on that, so a note gives rev-vdW-DF2's value with shared crowding where it differs. Each cycle has its own list of steps, whose choice can change a carbon-bearing precursor's growth hundreds of times, and decide whether there is any. A full layer can jam, since a step's products need their whole size in it, which can give a false lack of growth. Growth can be very sensitive to those sizes: making one residue 7% smaller cut one cycle's a hundredfold, and giving fragments that differ only in H their own sizes, in place of one, moved some onsets by over 200 K, in several functionals alike. Growth counts as the film's where it's near its composition, the precursor doesn't go on depositing with its residues, and no one foreign solid stays favoured, with over one atom a nm² of its foreign elements on the face, through all the doses (in unlimited growth, the precursor's) of the last cycle, or of most of the last ones where they swing. One usually is after some dose, so a real film may be impure. Growth doesn't count as self-limited where a longer dose of the precursor, or of a co-reactant with Al or Zn, was found to raise the deposit steeply, to several layers. All four functionals put every checked deposition from a halide, a carbonyl or RuO4 too far uphill, by about half of its enthalpy's mean size, so a lack of growth, or etching, may be false even where they agree. This model missed our pass mark against published processes (70% of each outcome right, and temperatures within 50 K, better than guessing their median and 75% in order). So did an earlier version, whose cases guided its changes. It ran at its own doses, on flat faces, and is fitted to no case, but wasn't built blind to any. Growth counted, self-limited or not, at any temperature that the paper tried, unless one foreign solid stayed favoured. The figures are rev-vdW-DF2's. Its new cases are too few for a pass. Of 6 processes that grew the metal, it grew it in 3, but all of those are just old cases with one more dose. In 6 that grew an oxide or a nitride, it grew no metal, but nothing else either. For 7 precursors, its temperatures of decomposition were a mean 219 K from the published ones (42% of the absolute temperature; +162 K with its sign), or 120 K (23%; +40 K) if their carbon can become graphite, against 85 K for guessing their median. Many of the published ones are only upper bounds, and one is disputed. On the old cases, which are no test of the changes, it grew the metal in 19 of the 24 that did (RPBE in 4, and rev-vdW-DF2 in 2 if every adsorbate crowds every other), and wrongly in 3 of the 11 that didn't. It was off by 78 K (16%; +58 K) in 18 lowest reported temperatures of growth, against 47 K for guessing, and by 267 K (50%; +255 K) in 8 of decomposition, or 126 K (24%; +37 K) with graphite, against 86 K. Temperatures outside 50 to 650 °C count as those ends, and without graphite 9 of the 15 precursors didn't decompose below 650 °C. Most of the processes that grew the metal burn the ligands of Ru, Rh or Ir, and none confirms the model's growth from a chloride, or of a silicide or an aluminide. The model also missed our pass mark on published processes for Co, Cu, Ni, Pt, W and four nitrides, with no silicide or aluminide among them. They were listed beforehand, but the model was then changed after runs on closely related cycles, and a few weren't calculated. In rev-vdW-DF2 it grew the metal in 13 of 15 that did (7 if every adsorbate crowds every other, and 4 in RPBE), though two of those were only a Cu precursor's own decomposition. The count stayed at 13 until more of nitrogen's steps were added, which made it 14, but that came after these results had been seen, so the gain is no test. It grew the metal in just 2 of 12 more that had been set aside as poorer tests. It grew a conducting nitride in 2 of 10 that did, and only from 450 °C. Of 28 that gave an oxide, another nitride or nothing, it wrongly grew the conductor in 11 (4 with that crowding), and nothing in 14. With O₂ or O₃ as the only co-reactant, all 12 processes of Co, Cu, Ni and W really gave oxides, but it gave the metal in 7. It was off by a mean 122 K (23% of the absolute temperature; +89 K with its sign) in 11 lowest reported temperatures of growth, most of all on the nitrides, against 79 K for guessing their median. In 11 temperatures of decomposition, many only bounds and none on Cu or Ni, it was off by 264 K (51%; +264 K), or 135 K (26%; +84 K) with graphite, against 66 K. Those figures count as 650 °C the 2 that didn't grow below that, and the 7 that didn't decompose (1 with graphite)."], "members": [{"member": "(CH3)2NNH2", "note": "On a nitride the model has only some of the states through which a real cycle may run, and the metal has to lose its halogens and organic ligands before it joins the film. That can decide the outcome, so a lack of growth may be false. The precursor's carbon has no sink in the model's main runs, so any that stays shuts the face, and limits the growth by assumption. A lack of deposition by the precursor alone, or a window's upper end, is therefore no sign that it's stable. In the other limit, if its carbon can also become graphite with no barrier, which may be too easy, the precursor alone first goes on depositing at 350 °C in rev-vdW-DF2. Only bare C atoms and chains become graphite, so any other fragments can jam the face, and delay that by over 100 K. Near or below the simulated amounts of C*, DFT's layers rebuild the face or react, so their saturation is unsure, and a real face may go on reacting.", "rev-vdW-DF2": 0.0, "r²SCAN+rVV10": 0.0, "optB88-vdW": 0.0, "RPBE": 0.0}, {"member": "(CH3)3CNH2", "note": "On a nitride the model has only some of the states through which a real cycle may run, and the metal has to lose its halogens and organic ligands before it joins the film. That can decide the outcome, so a lack of growth may be false. The precursor's carbon has no sink in the model's main runs, so any that stays shuts the face, and limits the growth by assumption. A lack of deposition by the precursor alone, or a window's upper end, is therefore no sign that it's stable. In the other limit, if its carbon can also become graphite with no barrier, which may be too easy, the precursor alone first goes on depositing at 350 °C in rev-vdW-DF2. Only bare C atoms and chains become graphite, so any other fragments can jam the face, and delay that by over 100 K. ", "rev-vdW-DF2": 0.0, "r²SCAN+rVV10": 0.0, "optB88-vdW": 0.0, "RPBE": 0.0}, {"member": "H2 and then NH3", "note": "On a nitride the model has only some of the states through which a real cycle may run, and the metal has to lose its halogens and organic ligands before it joins the film. That can decide the outcome, so a lack of growth may be false. In rev-vdW-DF2 a deposit of another composition grows at 575 to 650 °C, which doesn't count as the film. At 575 °C the solids gain 0.99 N for each Mo. The precursor's carbon has no sink in the model's main runs, so any that stays shuts the face, and limits the growth by assumption. A lack of deposition by the precursor alone, or a window's upper end, is therefore no sign that it's stable. In the other limit, if its carbon can also become graphite with no barrier, which may be too easy, the precursor alone first goes on depositing at 350 °C in rev-vdW-DF2. Only bare C atoms and chains become graphite, so any other fragments can jam the face, and delay that by over 100 K. Near or below the simulated amounts of C* and N*, DFT's layers rebuild the face or react, so their saturation is unsure, and a real face may go on reacting.", "rev-vdW-DF2": 0.0, "r²SCAN+rVV10": 0.0, "optB88-vdW": 0.0, "RPBE": 0.0}, {"member": "N2H4", "note": "On a nitride the model has only some of the states through which a real cycle may run, and the metal has to lose its halogens and organic ligands before it joins the film. That can decide the outcome, so a lack of growth may be false. In rev-vdW-DF2 a deposit of another composition grows at 575 to 650 °C, which doesn't count as the film. At 575 °C the solids gain 0.99 N for each Mo. The precursor's carbon has no sink in the model's main runs, so any that stays shuts the face, and limits the growth by assumption. A lack of deposition by the precursor alone, or a window's upper end, is therefore no sign that it's stable. In the other limit, if its carbon can also become graphite with no barrier, which may be too easy, the precursor alone first goes on depositing at 350 °C in rev-vdW-DF2. Only bare C atoms and chains become graphite, so any other fragments can jam the face, and delay that by over 100 K. Near or below the simulated amounts of N*, DFT's layers rebuild the face or react, so their saturation is unsure, and a real face may go on reacting.", "rev-vdW-DF2": 0.0, "r²SCAN+rVV10": 0.0, "optB88-vdW": 0.0, "RPBE": 0.0}, {"member": "NH3", "note": "On a nitride the model has only some of the states through which a real cycle may run, and the metal has to lose its halogens and organic ligands before it joins the film. That can decide the outcome, so a lack of growth may be false. In rev-vdW-DF2 a deposit of another composition grows at 625 to 650 °C, which doesn't count as the film. At 625 °C the solids gain 0.94 N for each Mo. The precursor's carbon has no sink in the model's main runs, so any that stays shuts the face, and limits the growth by assumption. A lack of deposition by the precursor alone, or a window's upper end, is therefore no sign that it's stable. In the other limit, if its carbon can also become graphite with no barrier, which may be too easy, the precursor alone first goes on depositing at 350 °C in rev-vdW-DF2. Only bare C atoms and chains become graphite, so any other fragments can jam the face, and delay that by over 100 K. Near or below the simulated amounts of C* and N*, DFT's layers rebuild the face or react, so their saturation is unsure, and a real face may go on reacting.", "rev-vdW-DF2": 0.0, "r²SCAN+rVV10": 0.0, "optB88-vdW": 0.0, "RPBE": 0.0}, {"member": "NH3 and then H2", "note": "On a nitride the model has only some of the states through which a real cycle may run, and the metal has to lose its halogens and organic ligands before it joins the film. That can decide the outcome, so a lack of growth may be false. In rev-vdW-DF2 a deposit of another composition grows at 625 °C, which doesn't count as the film. At 625 °C the solids gain 0.8 N for each Mo. The precursor's carbon has no sink in the model's main runs, so any that stays shuts the face, and limits the growth by assumption. A lack of deposition by the precursor alone, or a window's upper end, is therefore no sign that it's stable. In the other limit, if its carbon can also become graphite with no barrier, which may be too easy, the precursor alone first goes on depositing at 350 °C in rev-vdW-DF2. Only bare C atoms and chains become graphite, so any other fragments can jam the face, and delay that by over 100 K. Near or below the simulated amounts of C* and N*, DFT's layers rebuild the face or react, so their saturation is unsure, and a real face may go on reacting.", "rev-vdW-DF2": 0.0, "r²SCAN+rVV10": 0.0, "optB88-vdW": 0.0, "RPBE": 0.0}], "agreement": {"margin": 25.0, "all methods but RPBE": {"on_each_member's_sign": {"agree": 0, "disagree": 0, "too_close_to_tell": 6}, "on_each_pair's_order": {"agree": 0, "disagree": 0, "too_close_to_tell": 15}}, "all methods": {"on_each_member's_sign": {"agree": 0, "disagree": 0, "too_close_to_tell": 6}, "on_each_pair's_order": {"agree": 0, "disagree": 0, "too_close_to_tell": 15}}, "r²SCAN+rVV10 against rev-vdW-DF2": {"on_each_member's_sign": {"agree": 0, "disagree": 0, "too_close_to_tell": 6}, "on_each_pair's_order": {"agree": 0, "disagree": 0, "too_close_to_tell": 15}, "mean_difference": 0.0, "mean_absolute_difference_as_percent_of_the_mean_size": null, "mean_absolute_difference_in_changes_between_members_as_percent_of_their_mean_size": null}, "optB88-vdW against rev-vdW-DF2": {"on_each_member's_sign": {"agree": 0, "disagree": 0, "too_close_to_tell": 6}, "on_each_pair's_order": {"agree": 0, "disagree": 0, "too_close_to_tell": 15}, "mean_difference": 0.0, "mean_absolute_difference_as_percent_of_the_mean_size": null, "mean_absolute_difference_in_changes_between_members_as_percent_of_their_mean_size": null}, "RPBE against rev-vdW-DF2": {"on_each_member's_sign": {"agree": 0, "disagree": 0, "too_close_to_tell": 6}, "on_each_pair's_order": {"agree": 0, "disagree": 0, "too_close_to_tell": 15}, "mean_difference": 0.0, "mean_absolute_difference_as_percent_of_the_mean_size": null, "mean_absolute_difference_in_changes_between_members_as_percent_of_their_mean_size": null}}}]}